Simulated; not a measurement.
{"property": "nucleation of a metal on a surface: a small cluster, flat against heaped", "metal": "Ag", "atoms": 3, "substrate": "monolayer 1T-SnS₂", "series": ["Ag clusters on monolayer 1T-SnS₂, by the number of atoms", "Clusters of 3 atoms on monolayer 1T-SnS₂, by the metal", "Clusters of 3 Ag atoms, by the substrate"], "slab": "It's one free-standing layer. Its cell has 48 atoms.", "method": "Plane-wave PAW DFT, with a dipole correction, a 2×2 k-mesh and 0.03 eV of Gaussian smearing, from which the energies are extrapolated to none. r²SCAN+rVV10 (cutoff 450 eV) chose the structures. PBEsol (420 eV) and rev-vdW-DF2 (420 eV) relaxed those again wherever they give a value, with no wider search. Each of these has its own lattice constant. In the DFT code each final energy had a search for lower electronic states with collinear spins, which doesn't try every magnetic order. There is no spin–orbit, zero-point or thermal term, and no vibrations were calculated. The free atom is in each method's lowest state, which needn't be the real atom's.", "search": "The learned potentials PET-MAD-S v1.6.0 and PET-OMat-S v1.0.0 (with D3) and a third one relaxed 370 random, grown and altered starts, and any that split or came within 4.3 Å of its periodic image was dropped. r²SCAN+rVV10 at 450 eV on a 1×1 k-mesh shifted off Γ began to relax 15 of their low structures, and went on with 4, of which 3 had the full settings. A potential also chose some of the relaxations' steps, but every structure here ends on DFT's own forces (at most 0.06 eV/Å, or 0.08 in the other relaxed methods).", "definitions": "A cluster is heaped if an atom sits on top of others, or stands over 1.2 Å above one and clearly further from the slab, so an upright one counts. Any other is called flat, and can be tilted, puckered or even three-dimensional. Either may be a saddle. One under which a bond of the slab has parted counts apart, as reacted. Reactions, alloying and defects weren't searched for. But for their difference, the energies are of the lower of flat and heaped, and a positive binding is a gain.", "known_errors": "This method missed our own marks against measurements. In r²SCAN+rVV10, dimers' binding on metals had a median error of 47% (0.09 eV; always guessing the measured median gives 34%), too strong in 6 of 14, with the right sign in 10 of 11 changes over 0.1 eV. Lone atoms' binding, nearly all on metals, had a median error of 26% (0.53 eV; always guessing the measured median gives 15%), too strong in 21 of 26, with the right sign in 48 of 62 changes over 0.1 eV. Whether the flat cluster of six is the lower gave the observed wetting in 50 of 59 pairs, and wrongly said 'wets' in 9 and 'does not wet' in 0, while guessing that metals alone are wetted gets 50. No nitride, silica or passivated face was among these. A search of twice the effort from another seed, on 25 random pairs of this sort, ended over 0.1 eV lower for 8 of 129 structures and as much higher for 1 (by at most 1.2 eV, or 11% of that one's binding against free atoms). It found 6 forms that the first hadn't, and missed 3. With a denser mesh (and a metal one layer thicker) or a wider sheet, the binding per atom of 12 clusters of four against free atoms moved by at most 0.09 eV (2%). Heaped less flat moved by at most 0.11 eV (10% of its mean size), but for one case whose new search missed the lowest heap, by 2.0 eV.", "doubts": ["Some of these results are doubtful; see the notes after them."], "energies_eV": {"heaped less flat, for the whole cluster (positive if flat is lower)": {"r²SCAN+rVV10": -0.41, "PBEsol": -0.49, "rev-vdW-DF2": -0.39}, "binding per atom, against lone adatoms": {"r²SCAN+rVV10": 0.2, "PBEsol": 0.08, "rev-vdW-DF2": 0.12}, "binding of the last atom, against a lone adatom": {"r²SCAN+rVV10": 0.88, "PBEsol": 0.65, "rev-vdW-DF2": 0.7}, "energy per atom over the bulk metal": {"r²SCAN+rVV10": 1.21, "PBEsol": 1.07, "rev-vdW-DF2": 0.94}, "binding per atom, against free atoms": {"r²SCAN+rVV10": 1.96, "PBEsol": 2.02, "rev-vdW-DF2": 1.82}}, "agreement_on_the_sign": {"heaped less flat, for the whole cluster (positive if flat is lower)": "all 3 methods agree", "binding per atom, against lone adatoms": "all 3 methods agree"}, "structures_in_r²SCAN+rVV10": {"surface_cell_ang": [[14.62, 0.0], [7.31, 12.66]], "flat": {"shape": "planar", "raised_atoms": 0, "distances_between_neighbours_ang": [2.65, 2.66, 2.66], "each_atom's_nearest_in_the_slab_ang": ["S 2.49", "S 2.51", "S 2.50"], "heights_over_the_clean_slab's_highest_atom_but_H_ang": [2.39, 2.41, 2.41], "largest_move_of_a_slab_atom_but_H_ang": 0.08, "bader_charge_e": 0.63, "atoms'_Hirshfeld_moments_muB": [0.0, 0.0, 0.0], "moment_of_the_cell_muB": 0.0, "work_function_eV": 4.56, "binding_within_the_cluster_lifted_off_and_frozen_eV": 2.83, "binding_of_that_frozen_cluster_to_the_slab_eV": 2.64, "distance_to_its_periodic_image_ang": 12.0, "atoms_from_its_middle_ang": ["Ag -1.32 -0.77 -0.02", "Ag -0.01 1.53 0.01", "Ag 1.33 -0.76 0.01"], "nearest_slab_atoms_ang": ["S -1.93 -1.11 -2.41", "S 1.85 -1.11 -2.42", "S -0.04 2.17 -2.41"]}, "heaped": {"shape": "planar", "raised_atoms": 1, "distances_between_neighbours_ang": [2.62, 2.65, 2.74], "each_atom's_nearest_in_the_slab_ang": ["S 2.56, S 2.76, S 2.76", "S 2.49", "S 4.51"], "heights_over_the_clean_slab's_highest_atom_but_H_ang": [1.68, 1.99, 4.07], "largest_move_of_a_slab_atom_but_H_ang": 0.13, "bader_charge_e": 0.59, "atoms'_Hirshfeld_moments_muB": [0.0, 0.0, 0.0], "moment_of_the_cell_muB": 0.0, "work_function_eV": 4.58, "binding_within_the_cluster_lifted_off_and_frozen_eV": 2.87, "binding_of_that_frozen_cluster_to_the_slab_eV": 3.01, "distance_to_its_periodic_image_ang": 12.3, "atoms_from_its_middle_ang": ["Ag 1.13 -0.62 -0.90", "Ag -1.26 0.70 -0.59", "Ag 0.13 -0.07 1.49"], "nearest_slab_atoms_ang": ["S -2.56 1.50 -2.56", "S 2.81 -1.59 -2.57", "S 1.06 1.51 -2.64", "S -0.77 -1.63 -2.64"]}}, "lone_adatom": {"binding_against_the_free_atom_eV": {"r²SCAN+rVV10": 1.76, "PBEsol": 1.94, "rev-vdW-DF2": 1.71}, "in_r²SCAN+rVV10": {"each_atom's_nearest_in_the_slab_ang": ["S 2.54, S 2.55, S 2.55"], "heights_over_the_clean_slab's_highest_atom_but_H_ang": [1.45], "largest_move_of_a_slab_atom_but_H_ang": 0.06, "bader_charge_e": 0.54, "atoms'_Hirshfeld_moments_muB": [0.0], "moment_of_the_cell_muB": 0.0, "work_function_eV": 4.72}}, "free_atom's_unpaired_electrons": {"r²SCAN+rVV10": 1.0, "PBEsol": 1.0, "rev-vdW-DF2": 1.0, "HSE06+D3(BJ)": 1.0}, "bulk_metal_cohesive_energy_eV": {"r²SCAN+rVV10": 3.17, "PBEsol": 3.09, "rev-vdW-DF2": 2.77}, "clean_slab_in_r²SCAN+rVV10": {"band_edges_from_the_vacuum_on_a_3x3_mesh_through_Gamma_eV": [-7.12, -5.16]}, "other_runs": "Those of the lone adatom, the clean slab and the other references are in this pair's record of two atoms, and each smaller cluster's in its own.", "notes_on_the_results": {"doubts": ["The program questioned the state or energy of the flat cluster of 2 in HSE06+D3(BJ) (excitonic_instability)."]}, "run_times": ["relaxations with a learned potential, and not DFT, 4 runs (51 atoms): 1 to 10 s each on one shared H100.", "search for a cluster's structures on the learned potential PET-MAD-S v1.6.0 (51 atoms): 240 s on 8 vCPUs (AMD EPYC).", "search for a cluster's structures on the learned potential PET-OMat-S v1.0.0 (51 atoms): 188 s on 8 vCPUs (AMD EPYC).", "r²SCAN+rVV10 points of a first look at a cluster, in the DFT code, 5 runs (51 atoms): 110 to 207 s each on 8 vCPUs (AMD EPYC, Intel Xeon).", "r²SCAN+rVV10 points of a first look at a cluster (first steps chosen on PET-OMat-S v1.0.0, corrected to them), in the DFT code, 6 runs (51 atoms): 109 to 241 s each on 8 vCPUs (AMD EPYC, Intel Xeon).", "r²SCAN+rVV10 points of a first look at a cluster (first steps chosen on PET-MAD-S v1.6.0, corrected to them), in the DFT code, 4 runs (51 atoms): 120 to 205 s each on 8 vCPUs (AMD EPYC, AMD EPYC 9755, Intel Xeon).", "r²SCAN+rVV10 points that relax a cluster (first steps chosen on PET-MAD-S v1.6.0, corrected to them), in the DFT code (51 atoms): 291 s on 8 vCPUs (AMD EPYC).", "r²SCAN+rVV10 points that relax a cluster (first steps chosen on PET-OMat-S v1.0.0, corrected to them), in the DFT code (51 atoms): 81 s on 8 vCPUs (AMD EPYC).", "r²SCAN+rVV10 points that relax a cluster, with the search for lower states (first steps chosen on PET-OMat-S v1.0.0, corrected to them), in the DFT code, 2 runs (51 atoms): 241 to 686 s each on 16 vCPUs (AMD EPYC, Intel Xeon).", "r²SCAN+rVV10 points that relax a cluster, with the search for lower states (first steps chosen on PET-MAD-S v1.6.0, corrected to them), in the DFT code (51 atoms): 567 s on 16 vCPUs (AMD EPYC).", "PBEsol points that relax a cluster, with the search for lower states (first steps chosen on PET-OMat-S v1.0.0, corrected to them), in the DFT code, 2 runs (51 atoms): 176 to 457 s each on 16 vCPUs (Intel Xeon).", "rev-vdW-DF2 points that relax a cluster, with the search for lower states (first steps chosen on PET-OMat-S v1.0.0, corrected to them), in the DFT code, 2 runs (51 atoms): 100 to 168 s each on 16 vCPUs (AMD EPYC).", "r²SCAN+rVV10 single points of a cluster lifted off its slab, with the search for lower states, in the DFT code, 2 runs (3 atoms): 93 to 148 s each on 8 vCPUs (Intel Xeon)."]}